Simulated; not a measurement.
{"series": "Adsorption of EtSH on amorphous HfO₂, beyond DFT", "what_changes": "how the surface is ended", "about": "These values are gathered from the members' own records, and the series may have further members that aren't given here. A pair of members is compared in the methods that have both. The methods disagree on it if two put it in opposite orders, each by more than any stated margin, and it's otherwise too close to tell if one is within that margin. Signs are counted likewise. A percentage is null where the mean size is within the margin. Agreement between methods doesn't show that they're right.", "quantities": [{"quantity": "adsorption energy, in eV", "methods_and_checks": ["Plane-wave PAW DFT, with one adsorbate in a periodic slab's cell. A learned potential proposed the poses, r²SCAN+rVV10 relaxed the best, and the other functionals took its lowest structure, which they relaxed again on metals and left as it was elsewhere, so another form may be lower in them. Each value is for the lowest structure found in which the adsorbate stays whole, counted from the clean slab and the free adsorbate, and is negative for binding. A member that reacted in every start, or in effect in its lowest structure, is missing. Reactions weren't searched for and no barrier was calculated, so a member with no remark on a lower product may be only metastable too. Members can also differ in their cell, as each one's coverage shows, and unlike surfaces in their slab's thickness and in how fully they're ended. The methods beyond DFT are single points on r²SCAN+rVV10's structures. The RPA takes the whole slab and PBEsol's orbitals, and rSE adds renormalised single excitations. A CCSD(T)-corrected value is RPA+rSE's on the slab, or failing that r²SCAN+rVV10's, plus CCSD(T)'s difference from it on a capped cluster."], "members": [{"member": "amorphous HfO₂ with 6.7 F per nm²", "note": "0.8 per nm²; S bonded to the surface's Hf at 2.77 Å; counted from a metastable form of the clean slab; in r²SCAN+rVV10 its class is unchecked against measurements; in RPA+rSE its class is unchecked against measurements", "RPA+rSE": -1.13, "RPA": -1.04, "r²SCAN+rVV10": -1.18, "rev-vdW-DF2": -1.02, "RPBE-D3": -1.0, "HSE06-D3": -1.21, "ωB97M-V": -1.12}, {"member": "amorphous HfO₂ with 6.7 OH per nm²", "note": "0.8 per nm²; S bonded to the surface's Hf at 2.97 Å, reaching below the outermost atoms; in r²SCAN+rVV10 its class is unchecked against measurements; in RPA+rSE its class is unchecked against measurements", "RPA+rSE": -0.98, "RPA": -0.74, "r²SCAN+rVV10": -0.96, "rev-vdW-DF2": -0.81, "RPBE-D3": -0.87, "HSE06-D3": -1.07, "ωB97M-V": -1.01}], "agreement": {"margin": 0.05, "all methods": {"on_each_member's_sign": {"agree": 2, "disagree": 0}, "on_each_pair's_order": {"agree": 1, "disagree": 0}}, "RPA against RPA+rSE": {"on_each_member's_sign": {"agree": 2, "disagree": 0}, "on_each_pair's_order": {"agree": 1, "disagree": 0}, "mean_difference": 0.165, "mean_absolute_difference_as_percent_of_the_mean_size": 15.6, "mean_absolute_difference_in_changes_between_members_as_percent_of_their_mean_size": 100.0}, "r²SCAN+rVV10 against RPA+rSE": {"on_each_member's_sign": {"agree": 2, "disagree": 0}, "on_each_pair's_order": {"agree": 1, "disagree": 0}, "mean_difference": -0.015, "mean_absolute_difference_as_percent_of_the_mean_size": 3.3, "mean_absolute_difference_in_changes_between_members_as_percent_of_their_mean_size": 46.7}, "rev-vdW-DF2 against RPA+rSE": {"on_each_member's_sign": {"agree": 2, "disagree": 0}, "on_each_pair's_order": {"agree": 1, "disagree": 0}, "mean_difference": 0.14, "mean_absolute_difference_as_percent_of_the_mean_size": 13.3, "mean_absolute_difference_in_changes_between_members_as_percent_of_their_mean_size": 40.0}, "RPBE-D3 against RPA+rSE": {"on_each_member's_sign": {"agree": 2, "disagree": 0}, "on_each_pair's_order": {"agree": 1, "disagree": 0}, "mean_difference": 0.12, "mean_absolute_difference_as_percent_of_the_mean_size": 11.4, "mean_absolute_difference_in_changes_between_members_as_percent_of_their_mean_size": 13.3}, "HSE06-D3 against RPA+rSE": {"on_each_member's_sign": {"agree": 2, "disagree": 0}, "on_each_pair's_order": {"agree": 1, "disagree": 0}, "mean_difference": -0.085, "mean_absolute_difference_as_percent_of_the_mean_size": 8.1, "mean_absolute_difference_in_changes_between_members_as_percent_of_their_mean_size": 6.7}, "ωB97M-V against RPA+rSE": {"on_each_member's_sign": {"agree": 2, "disagree": 0}, "on_each_pair's_order": {"agree": 1, "disagree": 0}, "mean_difference": -0.01, "mean_absolute_difference_as_percent_of_the_mean_size": 1.9, "mean_absolute_difference_in_changes_between_members_as_percent_of_their_mean_size": 26.7}}}]}